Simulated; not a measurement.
{"formula": "SiTe2", "space_group": "P2_1/c", "property": "Bader charges", "method": {"name": "r²SCAN+rVV10, with Bader's analysis of the density", "program": "our DFT code", "known_error": "In our tests on over 100 crystals, our DFT code's and VASP's mean charges of an element differed by 0.01 e in the median, and by about 0.3 e at most, in perchlorates, where our DFT code's match a calculation with all the electrons."}, "notes": ["Sites are numbered by element in the order of the structure's list, and are given only where an element's atoms differ by 0.05 e or more.", "A Bader charge is not an oxidation state: in a salt it's usually smaller, and in an alloy it also counts how the atoms share the space.", "Our own script averages the atoms' charges, and gives any maximum of the density on a bond between two like atoms of a non-metal or metalloid to those atoms.", "The values leave out spin–orbit coupling.", "The remaining notes are on the crystal's structure and ground state.", "Without spin–orbit coupling, a narrow gap in r²SCAN+rVV10 of a compound of Sb, Te, Hg or Tl can be too wide as well as too narrow.", "With spin–orbit coupling a gap in r²SCAN+rVV10 is usually too narrow, so it needn't be nearer the real one than the gap without."], "caution": "The crystal's structure or ground state is in some doubt; see the notes after the results.", "structure": {"cell": {"a": 8.576, "b": 8.872, "c": 15.985, "beta": 104.44}, "sites": [["Si", "4e", 0.0563, 0.1333, 0.3363], ["Si", "4e", 0.2053, 0.129, 0.667], ["Si", "4e", 0.3629, 0.1306, 1.0004], ["Te", "4e", 0.0682, 0.127, 0.9227], ["Te", "4e", 0.0878, 0.6172, 0.9139], ["Te", "4e", 0.2333, 0.6175, 0.2489], ["Te", "4e", 0.2736, 0.1314, 0.2542], ["Te", "4e", 0.4179, 0.1221, 0.5811], ["Te", "4e", 0.4318, 0.6081, 0.5896]], "relaxed_in": "r²SCAN+rVV10", "starting_structure": "a guess, made by putting other elements into another crystal's structure, and relaxing or resizing it with learned potentials"}, "values": {"mean_charges_e": {"Si": 0.85, "Te": -0.42}, "charges_of_unlike_sites_e": {"Te1": -0.45, "Te2": -0.38, "Te3": -0.39, "Te4": -0.47, "Te5": -0.47, "Te6": -0.39}, "mean_basin_volumes_Å3": {"Si": 16.2, "Te": 41.0}}, "ground_state": {"method": "r²SCAN+rVV10", "program": "our DFT code", "energy_above_hull_meV_per_atom": 0, "magnetic_order": "none"}, "notes_on_the_results": {"notes": ["The remaining notes are on the crystal's structure and ground state.", "The ground state's band edges weren't searched for again with spin–orbit coupling, so its gap with that may be too wide."]}, "run_times": {"this_property": ["Our DFT code, r²SCAN+rVV10 single point with Bader charges (36 atoms, 36 k-points): 52 s on 16 vCPUs (AMD EPYC)."]}}